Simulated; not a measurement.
{"formula": "CaCu8As4", "space_group": "I4/m", "property": "Bader charges", "method": {"name": "r²SCAN, with Bader's analysis of the density", "program": "our DFT code", "known_error": "In our tests on over 100 crystals, our DFT code's and VASP's mean charges of an element differed by 0.01 e in the median, and by about 0.3 e at most, in perchlorates, where our DFT code's match a calculation with all the electrons."}, "notes": ["A Bader charge is not an oxidation state: in a salt it's usually smaller, and in an alloy it also counts how the atoms share the space.", "Our own script averages the atoms' charges, and gives any maximum of the density on a bond between two like atoms of a non-metal or metalloid to those atoms.", "Electrons between the atoms, as in an electride, count as an atom's unless the density has a maximum there."], "values": {"mean_charges_e": {"Ca": 1.48, "Cu": 0.17, "As": -0.71}, "mean_basin_volumes_Å3": {"Ca": 15.1, "Cu": 12.2, "As": 22.4}}, "structure": {"cell": {"a": 10.251, "c": 3.847}, "sites": [["Ca", "2a", 0, 0, 0], ["Cu", "8h", 0.0276, 0.3741, 0], ["Cu", "8h", 0.205, 0.6825, 0], ["As", "8h", 0.2576, 0.4368, 0]], "relaxed_in": "r²SCAN", "starting_structure": "a guess, made by putting other elements into another crystal's structure, and relaxing or resizing it with learned potentials"}, "ground_state": {"method": "r²SCAN", "program": "our DFT code", "energy_above_hull_meV_per_atom": 22, "magnetic_order": "none"}, "run_times": {"this_property": ["Our DFT code, r²SCAN single point with Bader charges (13 atoms, 648 k-points): 35 s on 16 vCPUs (Intel Xeon)."]}}